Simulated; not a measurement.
{"material": "Fm-3m KI(110) on P-4m2 AlInAs₂(100) [zincblende (110)]", "family": "junctions of semiconductors and insulators", "design": {"substrate": "AlInAs2", "film": "KI", "fit": 1}, "method": "One abrupt interface between two stoichiometric slabs in vacuum, at 0 K, with the film strained to the substrate. Indices are on the axes of each space group's standard setting. Each crystal was relaxed beforehand in r²SCAN+rVV10 in VASP. The learned potential PET-MAD ranked its faces and endings, and with D3 chose the arrangement, and but for magnetic metals and some other magnets set the film's thinning and inner displacements and each slab's far face, which DFT holds as they are. r²SCAN+rVV10 in our DFT code (PAW, 480 eV, dipole correction) relaxed up to 6 Å on each side of the interface, and the same atoms of each slab alone, for up to three pairs of endings. The values are those of the pair with the highest work of separation less the cost of its two cuts, which is the potential's less what the bare slabs gain in DFT. Band edges are those of the unstrained bulk crystals in HSE06, plus any spin–orbit shift from r²SCAN in VASP, lined up by the atoms' potentials in each slab's middle, and followed to the interface along any field there.", "check_against_measurements": {"summary": "The valence offsets were compared with published measurements on 103 pairs, whatever face was measured, and the conduction offsets on 40, many of them derived from measured gaps. They were 0.91 and 0.93 eV off (root mean square). Half of the valence offsets were within 0.38 eV, but 19 missed by over 1 eV, and the worst by 3.9 eV. Sorted afterwards, those with a face that is said to be made neutral by a partly filled plane, or with a warning of a field, did no better than predicting no change, and those with a gap of over 6 eV were about 1.2 eV off. The work and the dipole are unchecked. About a fifth of the library was added after this comparison: most of its magnets, ordered alloys and semimetals, every crystal of over 24 atoms, and those with Pr, Nd or a noble gas.", "properties": {"valence offset": {"bar": "missed, with a mean error in a change of 0.92 eV, against a bar of 0.35 and 1.76 for predicting no change", "least_change_taken_as_resolved": "0.95 eV"}, "conduction offset": {"bar": "missed, with a mean error in a change of 0.70 eV, against a bar of 0.35 and 1.42 for predicting no change", "least_change_taken_as_resolved": "0.95 eV"}}}, "known_limit": "Our DFT code often warns that a k-mesh, which is shifted off Γ, lacks the crystal's symmetry. For 107 bulk crystals with that warning, the HSE06 gaps were within 0.1 eV of VASP's. Its effect on the slabs is untested.", "warnings": ["Under this face, AlInAs₂'s ordered cell has planes with unlike shares of In and Al, where a random alloy's are alike. So its bare levels and the values belong to this ordering and ending, and needn't be the alloy's.", "AlInAs₂ is a small ordered cell, which stands for a crystal whose mixed atoms are usually disordered. Its gap and band edges may differ from a random one's by a few tenths of an eV.", "Nothing tests how far the two crystals would react in time, or whether this interface could be grown. Other faces, endings or oxygen contents can give very different values."], "caution": "Some of these results are doubtful; see the notes after them.", "substrate": {"formula": "AlInAs2", "space_group": "P-4m2", "lattice_lengths_A": [4.14, 4.14, 5.898], "face": "(100)", "cells_in_the_ending": 1, "outer_planes_before_relaxing": "AlAs, InAs at 2.1 Å", "on_the_relaxed_bare_face": "each element's outermost atom lies at a depth of 0.0 Å for As, 0.8 Å for Al and 2.2 Å for In", "hse06_gap_eV": 1.4, "r2scan_rvv10_gap_without_spin_orbit_coupling_eV": 1.22, "spin_orbit_coupling_included": true, "bare_ionisation_energy_eV": 5.44, "bare_electron_affinity_eV": 4.05}, "film": {"formula": "KI", "space_group": "Fm-3m", "lattice_lengths_A": [7.013, 7.013, 7.013], "face": "(110)", "cells_in_the_ending": 1, "outer_planes_before_relaxing": "KI, KI at 2.5 Å", "on_the_relaxed_bare_face": "each element's outermost atom lies at a depth of 0.0 Å for I and 0.1 Å for K", "note": "The lattice lengths are the unstrained crystal's, and the bare levels the strained film's.", "hse06_gap_eV": 4.71, "r2scan_rvv10_gap_without_spin_orbit_coupling_eV": 4.57, "spin_orbit_coupling_included": true, "bare_ionisation_energy_eV": 5.97, "bare_electron_affinity_eV": 1.26}, "fit": "2 cells of KI(110) on 3 of AlInAs₂(100), with [001] along [011], in 73.3 Å² and 104 atoms; the film is strained by +3.0% and +2.2% in the plane and −1.8% along its normal", "values": {"valence_offset_eV": -2.58, "conduction_offset_eV": 0.73, "work_of_separation_J_per_m2": 0.31, "shortest_distance_across_A": 2.84, "interface_dipole_eV": -2.06, "alignment": "straddling (type I), with the lower conduction edge in AlInAs₂ and the higher valence edge in AlInAs₂"}, "standard_errors": {"valence_offset_eV": 0.24, "conduction_offset_eV": 0.24, "interface_dipole_eV": 0.29, "shortest_distance_across_A": 0.14}, "definitions": {"valence_offset_eV": "The film's valence edge less the substrate's.", "conduction_offset_eV": "The film's conduction edge less the substrate's.", "work_of_separation_J_per_m2": "The energy to part the interface into two relaxed slabs, with the film still strained.", "shortest_distance_across_A": "The shortest distance between an atom of the substrate and one of the film.", "interface_dipole_eV": "How far joining raises the film's levels against the substrate's, from where a common vacuum level puts them.", "standard_errors": "Rough allowances for tied endings, a field in a slab, charge in r²SCAN's bands or a semimetal's gap on the k-mesh. They aren't statistical, and leave out the method's own error."}, "search": ["the learned potential PET-MAD, with D3's dispersion, relaxed 32 placings of 2 pairs of endings, and has a work of separation of 0.30 J/m² for this one", "AlInAs₂ ends, before relaxing and in one cell of its face, in AlAs, InAs at 2.1 Å", "KI ends, before relaxing and in one cell of its face, in KI, KI at 2.5 Å", "AlInAs₂'s indices are on its ordered cell's axes, and its (100) is the (110) face of its parent zincblende"], "other_endings": ["in the same DFT with AlInAs₂ ending in InAs, AlAs at 2.1 Å, which ranks 0.00 J/m² behind: valence offset −2.11 eV, conduction offset +1.21 eV, dipole −1.47 eV and work of separation 0.31 J/m², with a bare ionisation energy of 5.33 eV for AlInAs₂ and K–As nearest across (its joined cell's furthest atom, of I, moved 0.91 Å)", "another pair of endings ties with the first, in this ranking or in the potential's alone, so its values could have come first"], "bonding": "shortest distance across 2.84 Å (I–Al, the film's atom first); contacts within 1.17 times their covalent radii and 0.7 Å of both atoms' shortest: I–Al 2.7 per nm² at 2.84–2.96 Å, K–As 2.7 per nm² at 3.05–3.11 Å", "structure": {"cell_A": [[4.14, 5.898, 0.0], [-8.28, 5.898, 0.0], [0.0, 0.0, 56.0]], "symbols": "In As Al As In As Al As In As Al As In As Al As In As Al As In As Al As In As Al As In As Al As In As Al As In As Al As In As Al As In As Al As In As Al As In As Al As In As Al As In As Al As In As Al As In As Al As K I K I K I K I K I K I K I K I K I K I K I K I K I K I K I K I", "substrate_atoms": 72, "positions_from_the_learned_potential_A": [[-4.14, 5.46, 7.36], [-2.07, 9.97, 6.7], [-2.07, 8.85, 8.88], [-4.14, 7.5, 8.95], [-4.14, 5.88, 11.04], [-2.07, 10.16, 11.01], [-2.07, 8.85, 13.09], [-4.14, 7.5, 13.09], [-4.14, 5.9, 15.16], [-2.07, 10.2, 15.16], [-2.07, 8.85, 17.23], [-4.14, 7.5, 17.23], [-4.14, 5.9, 19.3], [-2.07, 10.2, 19.3], [-2.07, 8.85, 21.37], [-4.14, 7.5, 21.37], [-4.14, 5.9, 23.44], [-2.07, 10.2, 23.44], [-2.07, 8.83, 25.51], [-4.15, 7.5, 25.5], [-4.2, 5.93, 27.61], [-2.07, 10.15, 27.61], [-2.07, 8.56, 29.49], [-4.19, 7.36, 29.76], [-4.14, 11.36, 7.36], [2.07, 4.08, 6.7], [-6.21, 8.85, 8.88], [0.0, 1.6, 8.95], [-4.14, 11.78, 11.04], [2.07, 4.27, 11.01], [2.07, 2.95, 13.09], [0.0, 1.6, 13.09], [0.0, 0.0, 15.16], [2.07, 4.3, 15.16], [2.07, 2.95, 17.23], [0.0, 1.6, 17.23], [0.0, 0.0, 19.3], [2.07, 4.3, 19.3], [2.07, 2.95, 21.37], [0.0, 1.6, 21.37], [0.0, 0.0, 23.44], [2.07, 4.3, 23.44], [2.06, 2.94, 25.49], [-0.0, 1.58, 25.52], [-4.12, 11.77, 27.61], [2.06, 4.32, 27.53], [-6.22, 8.72, 29.46], [-0.01, 1.51, 29.73], [-0.0, 5.46, 7.36], [-2.07, 4.08, 6.7], [-2.07, 2.95, 8.88], [0.0, 7.5, 8.95], [0.0, 5.88, 11.04], [-2.07, 4.27, 11.01], [-2.07, 2.95, 13.09], [0.0, 7.5, 13.09], [-0.0, 5.9, 15.16], [-2.07, 4.3, 15.16], [-2.07, 2.95, 17.23], [0.0, 7.5, 17.23], [-0.0, 5.9, 19.3], [-2.07, 4.3, 19.3], [-2.07, 2.95, 21.37], [0.0, 7.5, 21.37], [-0.0, 5.9, 23.44], [-2.07, 4.3, 23.44], [-2.07, 2.94, 25.48], [0.0, 7.48, 25.54], [0.02, 5.95, 27.7], [-2.08, 4.38, 27.48], [-2.1, 2.59, 29.09], [0.05, 7.37, 29.94], [-0.37, 6.97, 49.19], [-2.44, 4.03, 49.3], [-0.36, 2.56, 46.94], [1.71, 5.5, 46.9], [-0.37, 6.97, 44.46], [-2.44, 4.02, 44.46], [-0.37, 2.55, 42.02], [1.7, 5.5, 42.02], [-0.37, 6.97, 39.59], [-2.44, 4.02, 39.59], [-0.37, 2.55, 37.16], [1.7, 5.5, 37.16], [-0.42, 7.09, 34.52], [-2.37, 4.07, 34.72], [-0.79, 1.74, 32.67], [1.84, 4.23, 31.87], [-4.51, 9.92, 49.19], [-6.58, 6.98, 49.3], [-4.5, 5.51, 46.94], [-2.43, 8.45, 46.9], [-4.51, 9.92, 44.46], [-6.58, 6.97, 44.46], [-4.51, 5.5, 42.02], [-2.44, 8.45, 42.02], [-4.51, 9.92, 39.59], [-6.58, 6.97, 39.59], [-4.51, 5.5, 37.16], [-2.44, 8.45, 37.16], [-4.54, 9.86, 34.78], [-6.62, 6.93, 34.94], [-4.22, 6.14, 32.63], [-2.15, 9.38, 32.29]], "relaxed_positions_A": [[-4.14, 5.46, 7.36], [-2.07, 9.97, 6.7], [-2.07, 8.85, 8.88], [-4.14, 7.5, 8.95], [-4.14, 5.88, 11.04], [-2.07, 10.16, 11.01], [-2.07, 8.85, 13.09], [-4.14, 7.5, 13.09], [-4.14, 5.9, 15.16], [-2.07, 10.2, 15.16], [-2.07, 8.85, 17.23], [-4.14, 7.5, 17.23], [-4.14, 5.9, 19.3], [-2.07, 10.2, 19.3], [-2.07, 8.85, 21.37], [-4.14, 7.5, 21.37], [-4.14, 5.9, 23.44], [-2.07, 10.2, 23.44], [-2.07, 8.84, 25.51], [-4.15, 7.49, 25.51], [-4.2, 5.94, 27.62], [-2.07, 10.17, 27.61], [-2.07, 8.56, 29.48], [-4.19, 7.38, 29.78], [-4.14, 11.36, 7.36], [2.07, 4.08, 6.7], [-6.21, 8.85, 8.88], [0.0, 1.6, 8.95], [-4.14, 11.78, 11.04], [2.07, 4.27, 11.01], [2.07, 2.95, 13.09], [0.0, 1.6, 13.09], [0.0, 0.0, 15.16], [2.07, 4.3, 15.16], [2.07, 2.95, 17.23], [0.0, 1.6, 17.23], [0.0, 0.0, 19.3], [2.07, 4.3, 19.3], [2.07, 2.95, 21.37], [0.0, 1.6, 21.37], [0.0, 0.0, 23.44], [2.07, 4.3, 23.44], [2.06, 2.94, 25.49], [0.0, 1.58, 25.53], [-4.13, 11.78, 27.62], [2.06, 4.32, 27.53], [-6.22, 8.71, 29.45], [-0.0, 1.49, 29.75], [-0.0, 5.46, 7.36], [-2.07, 4.08, 6.7], [-2.07, 2.95, 8.88], [0.0, 7.5, 8.95], [0.0, 5.88, 11.04], [-2.07, 4.27, 11.01], [-2.07, 2.95, 13.09], [0.0, 7.5, 13.09], [0.0, 5.9, 15.16], [-2.07, 4.3, 15.16], [-2.07, 2.95, 17.23], [0.0, 7.5, 17.23], [0.0, 5.9, 19.3], [-2.07, 4.3, 19.3], [-2.07, 2.95, 21.37], [0.0, 7.5, 21.37], [0.0, 5.9, 23.44], [-2.07, 4.3, 23.44], [-2.07, 2.94, 25.48], [0.0, 7.48, 25.55], [0.03, 5.95, 27.71], [-2.08, 4.38, 27.49], [-2.08, 2.56, 29.09], [0.05, 7.38, 29.96], [-0.36, 6.98, 49.2], [-2.43, 4.03, 49.31], [-0.35, 2.56, 46.96], [1.71, 5.51, 46.92], [-0.36, 6.98, 44.47], [-2.43, 4.03, 44.47], [-0.36, 2.55, 42.04], [1.71, 5.5, 42.04], [-0.36, 6.98, 39.61], [-2.43, 4.03, 39.61], [-0.36, 2.55, 37.17], [1.71, 5.5, 37.17], [-0.4, 7.07, 34.48], [-2.37, 4.07, 34.76], [-0.78, 1.76, 32.69], [1.82, 4.26, 31.87], [-4.5, 9.93, 49.2], [-6.57, 6.98, 49.31], [-4.49, 5.51, 46.96], [-2.43, 8.46, 46.92], [-4.5, 9.93, 44.47], [-6.57, 6.98, 44.47], [-4.5, 5.5, 42.04], [-2.43, 8.45, 42.04], [-4.5, 9.93, 39.61], [-6.57, 6.98, 39.61], [-4.5, 5.5, 37.17], [-2.43, 8.45, 37.17], [-4.55, 9.85, 34.77], [-6.61, 6.92, 34.96], [-4.23, 6.09, 32.61], [-2.16, 9.33, 32.33]], "largest_force_eV_per_A": 0.027}, "notes_on_the_results": {"warnings": ["The joined cell has rearranged, moving an atom of I in KI by 1.3 Å, and another search could end elsewhere."]}, "run_times": ["structure search with the learned potential PET-MAD and D3 (104 atoms): 247 s on 16 vCPUs (AMD EPYC).", "r²SCAN+rVV10 potentials and edges of a bulk crystal in our DFT code, 2 runs (2 to 4 atoms): 4 s each on 16 vCPUs (AMD EPYC).", "HSE06 band edges of a bulk crystal in our DFT code, 2 runs (2 to 4 atoms): 7 s each on 16 vCPUs (AMD EPYC).", "r²SCAN+rVV10 relaxation of a slab in our DFT code, 5 runs (32 to 104 atoms): 20 to 233 s each on 16 vCPUs (AMD EPYC, Intel Xeon).", "r²SCAN+rVV10 single point of a slab in our DFT code, 5 runs (32 to 104 atoms): 25 to 172 s each on 16 vCPUs (AMD EPYC, Intel Xeon)."]}